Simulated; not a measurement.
{"formula": "LaMn6Al6", "space_group": "Imm2", "property": "orbital make-up of the electronic states", "method": {"name": "r²SCAN, with Löwdin's projections of the states", "program": "our DFT code", "known_error": "In our tests on 61 crystals, our DFT code and VASP agreed within 0.05 eV on a centre and 1 point on a share nine times in ten, but another choice of orbitals often changes a share by 10 to 60% of itself, and typically moves a centre by 0.1 eV, or by 0.3 for an early metal's d and 0.7 for a metal's p."}, "notes": ["Our DFT code projects the states on free atoms' orbitals, made orthogonal by Löwdin's method, and our own script averages over energy, so counts and shares are approximate.", "A shell's centre is the mean energy of the middle 80% of its filled states, over all its element's atoms, and its marks are the means around their 10% and 90% points. Its count includes its share of the bonds, so a formally empty shell has one too.", "Energies are from the Fermi level, and states are counted down to −12 eV, or −17 for La 5d and Al 3p. A shell may have gaps between its marks, so its centre is a mean and needn't be a level. Weight in a distant band can pull a mark far out, and the centre too.", "Densities of states are of both spins, and are converged to about 5%, except beside narrow peaks and in dips. Those at the Fermi level are averaged over about 0.1 eV, so beside a steep edge they take in its tail.", "The rest of the states lies in shells that aren't named, such as most elements' outer s, or in no orbital, as between the atoms. Most metals' empty p shells aren't projected on, so their neighbours' counts and shares take in part of that weight.", "The d shell of La is wide enough to take in part of the neighbours' states, so its weight in the filled states and at the Fermi level can be too high.", "The f shell of La is empty in the free atom, so its count is mixed in from other states, and its weight in the filled states and at the Fermi level depends much on the projection.", "The remaining notes are on the crystal's structure and ground state.", "r²SCAN can give a metal moments that are too large, or that the real one lacks, and can choose the wrong order.", "r²SCAN's large moments on Mn made several metals' volumes over 5% too large in our tests."], "values": {"filled_shells": {"La 5d": {"electrons_per_atom": 2.7, "centre_eV": -2.39, "lower_mark_eV": -5.6, "upper_mark_eV": -0.5}, "La 4f": {"electrons_per_atom": 0.2, "centre_eV": -1.55, "lower_mark_eV": -4.0, "upper_mark_eV": -0.2}, "Mn 3d": {"electrons_per_atom": 5.6, "centre_eV": -2.87, "lower_mark_eV": -4.2, "upper_mark_eV": -0.8}, "Al 3p": {"electrons_per_atom": 2.4, "centre_eV": -3.26, "lower_mark_eV": -7.3, "upper_mark_eV": -0.7}}, "states_at_the_fermi_level_per_eV_per_atom": 0.53, "mean_states_per_eV_per_atom_in_ranges_from_the_fermi_level": {"−1.5 to 0 eV": 0.61, "−0.3 to 0 eV": 0.62, "0 to 0.3 eV": 0.52, "0 to 1.5 eV": 0.74}, "shares_at_the_fermi_level_percent": {"Mn 3d": 58, "Al 3p": 22, "La 5d": 8, "La 4f": 1, "the rest": 11}, "states_at_the_fermi_level_per_eV_per_atom_of_its_element": {"La 5d": 0.55, "La 4f": 0.072, "Mn 3d": 0.67, "Al 3p": 0.25}}, "structure": {"cell": {"a": 8.929, "b": 9.143, "c": 5.202}, "sites": [["La", "2a", 0, 0, 0], ["Mn", "4c", 0.2357, 0, 0.4931], ["Mn", "8e", 0.2485, 0.2547, 0.7626], ["Al", "4c", 0.3476, 0, 0.971], ["Al", "4d", 0, 0.2076, 0.5121], ["Al", "4d", 0, 0.3542, 0.031]], "relaxed_in": "r²SCAN", "starting_structure": "a guess, made by putting other elements into a known structure and scaling its cell"}, "ground_state": {"method": "r²SCAN", "program": "our DFT code", "energy_above_hull_meV_per_atom": 53, "magnetic_order": "antiferromagnetic"}, "notes_on_the_results": {"notes": ["Within 1.5 eV of the Fermi level the density of states, per eV and atom and averaged over about 0.1 eV, is highest (1.10) at +1.10 eV. Within 1.5 eV of the Fermi level it is lowest (0.47) at +0.25 eV.", "The remaining notes are on the crystal's structure and ground state.", "The crystal's relaxation began in space group Immm with 13 atoms in the primitive cell, and didn't keep that symmetry."]}, "run_times": {"this_property": ["Our DFT code, r²SCAN single point with density of states (26 atoms, 112 k-points, 728-point k-mesh for the density of states, spin-polarised): 6.5 min on 16 vCPUs (AMD EPYC)."]}}